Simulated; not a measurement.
{"property": "nucleation of a metal on a surface: a small cluster, flat against heaped", "metal": "Al", "atoms": 2, "substrate": "bare β-Mo₂N(001)", "series": ["Al clusters on bare β-Mo₂N(001), by the number of atoms", "Clusters of 2 atoms on bare β-Mo₂N(001), by the metal", "Clusters of 2 Al atoms, by the substrate"], "slab": "The slab was cut from the bulk crystal, with 4 atomic layers. The lowest 2 are held at the bulk's places. Its cell has 96 atoms. In r²SCAN+rVV10 this slab is slightly lower with weak magnetic moments, which may be an artefact of the functional.", "method": "Plane-wave PAW DFT, with a dipole correction, a 3×3 k-mesh and 0.15 eV of Gaussian smearing, from which the energies are extrapolated to none. PBEsol (cutoff 510 eV) chose the structures. r²SCAN+rVV10 (510 eV) and RPBE (510 eV) relaxed those again wherever they give a value, with no wider search. All are on r²SCAN+rVV10's lattice. In the DFT code each final energy had a search for lower electronic states with collinear spins, which doesn't try every magnetic order. There is no spin–orbit, zero-point or thermal term, and no vibrations were calculated. The free atom is in each method's lowest state, which needn't be the real atom's.", "search": "The learned potentials PET-MAD-S v1.6.0 and PET-OMat-S v1.0.0 (with D3) and a third one relaxed 350 random, grown and altered starts, and any that split or came within 4.3 Å of its periodic image was dropped. PBEsol at 450 eV on a 2×2 k-mesh shifted off Γ began to relax 3 of their low structures, and went on with 1, of which 1 had the full settings. A potential also chose some of the relaxations' steps, but every structure here ends on DFT's own forces (at most 0.06 eV/Å, or 0.08 in the other relaxed methods).", "definitions": "A cluster is heaped if an atom sits on top of others, or stands over 1.2 Å above one and clearly further from the slab, so an upright one counts. Any other is called flat, and can be tilted, puckered or even three-dimensional. Either may be a saddle. One under which a bond of the slab has parted counts apart, as reacted. Reactions, alloying and defects weren't searched for. But for their difference, the energies are of the lower of flat and heaped, and a positive binding is a gain.", "known_errors": "This method missed our own marks against measurements. In r²SCAN+rVV10, dimers' binding on metals had a median error of 47% (0.09 eV; always guessing the measured median gives 34%), too strong in 6 of 14, with the right sign in 10 of 11 changes over 0.1 eV. Lone atoms' binding, nearly all on metals, had a median error of 26% (0.53 eV; always guessing the measured median gives 15%), too strong in 21 of 26, with the right sign in 48 of 62 changes over 0.1 eV. Whether the flat cluster of six is the lower gave the observed wetting in 50 of 59 pairs, and wrongly said 'wets' in 9 and 'does not wet' in 0, while guessing that metals alone are wetted gets 50. No nitride, silica or passivated face was among these. A search of twice the effort from another seed, on 25 random pairs of this sort, ended over 0.1 eV lower for 8 of 129 structures and as much higher for 1 (by at most 1.2 eV, or 11% of that one's binding against free atoms). It found 6 forms that the first hadn't, and missed 3. With a denser mesh (and a metal one layer thicker) or a wider sheet, the binding per atom of 12 clusters of four against free atoms moved by at most 0.09 eV (2%). Heaped less flat moved by at most 0.11 eV (10% of its mean size), but for one case whose new search missed the lowest heap, by 2.0 eV.", "doubts": ["Some of these results are doubtful; see the notes after them."], "energies_eV": {"binding per atom, against lone adatoms": {"PBEsol": -0.01, "r²SCAN+rVV10": 0.07, "RPBE": 0.05}, "binding of the last atom, against a lone adatom": {"PBEsol": -0.01, "r²SCAN+rVV10": 0.14, "RPBE": 0.1}, "energy per atom over the bulk metal": {"PBEsol": -0.34, "r²SCAN+rVV10": -0.4, "RPBE": -0.12}, "binding per atom, against free atoms": {"PBEsol": 4.15, "r²SCAN+rVV10": 4.14, "RPBE": 3.27}}, "agreement_on_the_sign": {"binding per atom, against lone adatoms": "too close to tell, as a value is within 0.04 eV of zero"}, "forms_not_found": {"heaped": "The potentials' search gave no heaped structure, so DFT tried none."}, "structures_in_PBEsol": {"surface_cell_ang": [[12.01, 0.0], [0.0, 12.01]], "flat": {"shape": "a line", "raised_atoms": 0, "distances_between_neighbours_ang": [2.87], "each_atom's_nearest_in_the_slab_ang": ["Mo 2.63, Mo 2.65, Mo 2.66, Mo 2.70", "N 1.93"], "heights_over_the_clean_slab's_highest_atom_but_H_ang": [1.31, 1.57], "largest_move_of_a_slab_atom_but_H_ang": 0.36, "bader_charge_e": 1.18, "atoms'_Hirshfeld_moments_muB": [0.0, 0.0], "moment_of_the_cell_muB": 0.0, "work_function_eV": 4.08, "binding_within_the_cluster_lifted_off_and_frozen_eV": 1.72, "binding_of_that_frozen_cluster_to_the_slab_eV": 6.58, "distance_to_its_periodic_image_ang": 9.2, "atoms_from_its_middle_ang": ["Al 0.00 -1.43 -0.13", "Al 0.00 1.43 0.13"], "nearest_slab_atoms_ang": ["N -0.01 1.48 -1.80", "Mo -1.64 -0.09 -1.69", "Mo 1.51 -0.04 -1.81", "Mo 1.47 -3.01 -1.69", "Mo -1.47 -3.01 -1.74", "Mo -1.51 2.97 -1.79", "Mo 1.56 3.03 -1.69", "Mo -0.05 -1.56 -3.49", "N 3.07 -1.56 -1.51", "N -3.12 -1.57 -1.45"]}}, "lone_adatom": {"binding_against_the_free_atom_eV": {"PBEsol": 4.16, "r²SCAN+rVV10": 4.07, "RPBE": 3.22}, "in_PBEsol": {"each_atom's_nearest_in_the_slab_ang": ["Mo 2.63, Mo 2.63, Mo 2.64, Mo 2.64"], "heights_over_the_clean_slab's_highest_atom_but_H_ang": [1.29], "largest_move_of_a_slab_atom_but_H_ang": 0.09, "bader_charge_e": 0.63, "atoms'_Hirshfeld_moments_muB": [0.0], "moment_of_the_cell_muB": 0.0, "work_function_eV": 4.05}}, "free_atom's_unpaired_electrons": {"PBEsol": 1.0, "r²SCAN+rVV10": 1.0, "RPBE": 1.0}, "bulk_metal_cohesive_energy_eV": {"PBEsol": 3.81, "r²SCAN+rVV10": 3.74, "RPBE": 3.16}, "clean_slab_in_PBEsol": {"work_function_eV": 3.91}, "notes_on_the_results": {"doubts": ["The clean slab is magnetic in r²SCAN+rVV10, which may be an artefact, and the energies there include whatever of that magnetism the metal quenches."]}, "run_times": ["relaxations with a learned potential, and not DFT, 4 runs (97 to 98 atoms): 1 to 6 s each on one shared H100.", "search for a cluster's structures on the learned potential PET-MAD-S v1.6.0, 2 runs (97 to 98 atoms): 312 to 535 s each on 8 vCPUs (AMD EPYC).", "search for a cluster's structures on the learned potential PET-OMat-S v1.0.0, 2 runs (97 to 98 atoms): 187 to 446 s each on 8 vCPUs (AMD EPYC).", "PBEsol points of a first look at a cluster, in the DFT code, 3 runs (97 to 98 atoms): 76 to 150 s each on 8 vCPUs (AMD EPYC, AMD EPYC 9755, Intel Xeon).", "PBEsol points of a first look at a cluster (first steps chosen on PET-MAD-S v1.6.0, corrected to them), in the DFT code, 3 runs (97 to 98 atoms): 92 to 175 s each on 8 vCPUs (AMD EPYC, AMD EPYC 9755).", "PBEsol points of a first look at a cluster (first steps chosen on PET-OMat-S v1.0.0, corrected to them), in the DFT code, 3 runs (97 to 98 atoms): 281 to 436 s each on 8 vCPUs (Intel Xeon).", "PBEsol points that relax a cluster (first steps chosen on PET-OMat-S v1.0.0, corrected to them), in the DFT code (98 atoms): 84 s on 8 vCPUs (AMD EPYC).", "PBEsol points that relax a cluster, with the search for lower states (first steps chosen on PET-OMat-S v1.0.0, corrected to them), in the DFT code, 2 runs (97 to 98 atoms): 432 to 588 s each on 32 vCPUs (AMD EPYC, Intel Xeon).", "r²SCAN+rVV10 points that relax a cluster, with the search for lower states (first steps chosen on PET-OMat-S v1.0.0, corrected to them), in the DFT code, 2 runs (97 to 98 atoms): 1,358 to 1,736 s each on 32 vCPUs (AMD EPYC 9755, Intel Xeon).", "RPBE points that relax a cluster, with the search for lower states (first steps chosen on PET-OMat-S v1.0.0, corrected to them), in the DFT code, 2 runs (97 to 98 atoms): 547 to 557 s each on 32 vCPUs (AMD EPYC, AMD EPYC 9755).", "PBEsol single points of a cluster lifted off its slab, with the search for lower states, in the DFT code (2 atoms): 31 s on 8 vCPUs (AMD EPYC).", "r²SCAN+rVV10 relaxation of a clean slab (96 atoms): 4,029 s on 16 vCPUs (AMD EPYC).", "PBEsol relaxation of a clean slab, 2 runs (96 atoms): 168 to 531 s each on 16 vCPUs (AMD EPYC).", "test of whether clusters break a slab's bonds, on the learned potential PET-MAD-S v1.6.0 (100 atoms): 104 s on 4 vCPUs (Intel Xeon).", "test of whether clusters break a slab's bonds, on the learned potential PET-OMat-S v1.0.0 (100 atoms): 149 s on 4 vCPUs (AMD EPYC).", "drawing of a cluster's random starts, 14 runs (97 to 102 atoms): 2 to 4 s each on 4 vCPUs (AMD EPYC, Intel Xeon).", "PBEsol points that relax a cluster (first steps chosen on PET-MAD-S v1.6.0, corrected to them), in the DFT code (97 atoms): 132 s on 8 vCPUs (AMD EPYC).", "RPBE relaxation of a clean slab, 2 runs (96 atoms): 236 to 641 s each on 16 vCPUs (AMD EPYC).", "PBEsol single point of a clean slab, with the search for lower states, in the DFT code (96 atoms): 425 s on 16 vCPUs (AMD EPYC).", "PBEsol states of a free atom in the DFT code (1 atoms): 78 s on 8 vCPUs (AMD EPYC).", "PBEsol relaxation of a bulk metal in the DFT code (1 atoms): 6 s on 8 vCPUs (AMD EPYC).", "r²SCAN+rVV10 single point of a clean slab, with the search for lower states, in the DFT code (96 atoms): 1,066 s on 16 vCPUs (AMD EPYC).", "r²SCAN+rVV10 states of a free atom in the DFT code (1 atoms): 249 s on 8 vCPUs (AMD EPYC).", "r²SCAN+rVV10 relaxation of a bulk metal in the DFT code (1 atoms): 8 s on 8 vCPUs (AMD EPYC).", "RPBE single point of a clean slab, with the search for lower states, in the DFT code (96 atoms): 553 s on 16 vCPUs (AMD EPYC).", "RPBE states of a free atom in the DFT code (1 atoms): 42 s on 8 vCPUs (AMD EPYC).", "RPBE relaxation of a bulk metal in the DFT code (1 atoms): 9 s on 8 vCPUs (AMD EPYC)."]}